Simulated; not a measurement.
{"series": "Wet etching by water, helped by HF, with 3 further water molecules: Si(OH)₃ bound to SiH₃ through a bridge", "what_changes": "the bridge", "about": "These values are gathered from the members' own records, and the series may have further members that aren't given here. A pair of members is compared in the methods that have both. The methods disagree on it if two put it in opposite orders, each by more than any stated margin, and it's otherwise too close to tell if one is within that margin. Signs are counted likewise. A percentage is null where the mean size is within the margin. Agreement between methods doesn't show that they're right.", "quantities": [{"quantity": "the free-energy barrier at 25 °C, in kJ/mol, as the largest rise from the separate reactants, their complex or an intermediate", "methods_and_checks": ["Each cluster is a free molecule, whose name gives the bond that breaks after a dash, or as atoms 1 and 2 of its SMILES, and one step's rate isn't a film's etch rate. The functionals' values are def2-TZVPD single points by PySCF 2.15.1, in SMD water unless another continuum is named, on B3LYP-D4's structures, which a learned potential proposed, and with B3LYP-D4's vibrations. Any CCSD(T) is Psi4 1.11's DLPNO, with MP2's correction to the basis limit and ωB97M-V's solvation. The separate reactants are the cluster alone, and the etchant with its waters, each at 1 mol/L but for water, which is pure. Every method's barrier is along the path whose top is the lowest found by ωB97M-V, though it may start from a minimum beside that path, and every method's highest free energy is on that same path, which needn't be the lowest by the other methods. These calculations missed their check against measurements. ωB97M-V's barriers are 13 kJ/mol (17%) off on average for molecules in water, and order 49 of 53 clearly different pairs rightly, but its differences are about as far off as the measured ones are large. Against films' etch rates it's 27 kJ/mol (30%) off for Si, Ge and their compounds, and 44 (54%) too low for metals' oxides. It orders only 24 of 35 clear pairs of films rightly, and wrongly makes nitride faster than silica in dilute HF, and Ge slower than Si in H₂O₂.", "Water's own path also runs in such a bath, so a barrier above water's doesn't mean that this etchant slows the step."], "members": [{"member": "Si(OH)₃–OSiH₃", "note": "Associative.", "ωB97M-V": 86.9, "PBE0-D3(BJ)": 84.0, "r²SCAN-D4": 76.5, "LC-ωPBE-D3(BJ)": 87.8, "ωB97M-V in C-PCM": 96.5}, {"member": "Si(OH)₃–NHSiH₃", "note": "Associative. Its record lists a doubt.", "ωB97M-V": 49.4, "PBE0-D3(BJ)": 51.9, "r²SCAN-D4": 43.7, "LC-ωPBE-D3(BJ)": 52.6, "ωB97M-V in C-PCM": 49.5}, {"member": "Si(OH)₃–N(SiH₃)₂", "note": "Associative.", "ωB97M-V": 80.5, "PBE0-D3(BJ)": 84.8, "r²SCAN-D4": 77.3, "LC-ωPBE-D3(BJ)": 84.6, "ωB97M-V in C-PCM": 80.2}], "agreement": {"margin": 4.0, "all methods": {"on_each_member's_sign": {"agree": 3, "disagree": 0}, "on_each_pair's_order": {"agree": 2, "disagree": 0, "too_close_to_tell": 1}}, "PBE0-D3(BJ) against ωB97M-V": {"on_each_member's_sign": {"agree": 3, "disagree": 0}, "on_each_pair's_order": {"agree": 2, "disagree": 0, "too_close_to_tell": 1}, "mean_difference": 1.3, "mean_absolute_difference_as_percent_of_the_mean_size": 4.5, "mean_absolute_difference_in_changes_between_members_as_percent_of_their_mean_size": 19.2}, "r²SCAN-D4 against ωB97M-V": {"on_each_member's_sign": {"agree": 3, "disagree": 0}, "on_each_pair's_order": {"agree": 2, "disagree": 0, "too_close_to_tell": 1}, "mean_difference": -6.43, "mean_absolute_difference_as_percent_of_the_mean_size": 8.9, "mean_absolute_difference_in_changes_between_members_as_percent_of_their_mean_size": 19.2}, "LC-ωPBE-D3(BJ) against ωB97M-V": {"on_each_member's_sign": {"agree": 3, "disagree": 0}, "on_each_pair's_order": {"agree": 2, "disagree": 0, "too_close_to_tell": 1}, "mean_difference": 2.73, "mean_absolute_difference_as_percent_of_the_mean_size": 3.8, "mean_absolute_difference_in_changes_between_members_as_percent_of_their_mean_size": 8.5}, "ωB97M-V in C-PCM against ωB97M-V": {"on_each_member's_sign": {"agree": 3, "disagree": 0}, "on_each_pair's_order": {"agree": 3, "disagree": 0}, "mean_difference": 3.13, "mean_absolute_difference_as_percent_of_the_mean_size": 4.6, "mean_absolute_difference_in_changes_between_members_as_percent_of_their_mean_size": 26.4}}}, {"quantity": "the path's highest free energy above the separate reactants at 25 °C, in kJ/mol", "methods_and_checks": ["Each cluster is a free molecule, whose name gives the bond that breaks after a dash, or as atoms 1 and 2 of its SMILES, and one step's rate isn't a film's etch rate. The functionals' values are def2-TZVPD single points by PySCF 2.15.1, in SMD water unless another continuum is named, on B3LYP-D4's structures, which a learned potential proposed, and with B3LYP-D4's vibrations. Any CCSD(T) is Psi4 1.11's DLPNO, with MP2's correction to the basis limit and ωB97M-V's solvation. The separate reactants are the cluster alone, and the etchant with its waters, each at 1 mol/L but for water, which is pure. Every method's barrier is along the path whose top is the lowest found by ωB97M-V, though it may start from a minimum beside that path, and every method's highest free energy is on that same path, which needn't be the lowest by the other methods. These calculations missed their check against measurements. ωB97M-V's barriers are 13 kJ/mol (17%) off on average for molecules in water, and order 49 of 53 clearly different pairs rightly, but its differences are about as far off as the measured ones are large. Against films' etch rates it's 27 kJ/mol (30%) off for Si, Ge and their compounds, and 44 (54%) too low for metals' oxides. It orders only 24 of 35 clear pairs of films rightly, and wrongly makes nitride faster than silica in dilute HF, and Ge slower than Si in H₂O₂.", "Water's own path also runs in such a bath, so a barrier above water's doesn't mean that this etchant slows the step."], "members": [{"member": "Si(OH)₃–OSiH₃", "ωB97M-V": 86.9, "PBE0-D3(BJ)": 84.0, "r²SCAN-D4": 76.5, "LC-ωPBE-D3(BJ)": 87.8, "ωB97M-V in C-PCM": 96.5}, {"member": "Si(OH)₃–NHSiH₃", "ωB97M-V": 49.4, "PBE0-D3(BJ)": 51.9, "r²SCAN-D4": 43.7, "LC-ωPBE-D3(BJ)": 52.6, "ωB97M-V in C-PCM": 49.5}, {"member": "Si(OH)₃–N(SiH₃)₂", "ωB97M-V": 80.5, "PBE0-D3(BJ)": 84.8, "r²SCAN-D4": 77.3, "LC-ωPBE-D3(BJ)": 84.6, "ωB97M-V in C-PCM": 80.2}], "agreement": {"margin": 4.0, "all methods": {"on_each_member's_sign": {"agree": 3, "disagree": 0}, "on_each_pair's_order": {"agree": 2, "disagree": 0, "too_close_to_tell": 1}}, "PBE0-D3(BJ) against ωB97M-V": {"on_each_member's_sign": {"agree": 3, "disagree": 0}, "on_each_pair's_order": {"agree": 2, "disagree": 0, "too_close_to_tell": 1}, "mean_difference": 1.3, "mean_absolute_difference_as_percent_of_the_mean_size": 4.5, "mean_absolute_difference_in_changes_between_members_as_percent_of_their_mean_size": 19.2}, "r²SCAN-D4 against ωB97M-V": {"on_each_member's_sign": {"agree": 3, "disagree": 0}, "on_each_pair's_order": {"agree": 2, "disagree": 0, "too_close_to_tell": 1}, "mean_difference": -6.43, "mean_absolute_difference_as_percent_of_the_mean_size": 8.9, "mean_absolute_difference_in_changes_between_members_as_percent_of_their_mean_size": 19.2}, "LC-ωPBE-D3(BJ) against ωB97M-V": {"on_each_member's_sign": {"agree": 3, "disagree": 0}, "on_each_pair's_order": {"agree": 2, "disagree": 0, "too_close_to_tell": 1}, "mean_difference": 2.73, "mean_absolute_difference_as_percent_of_the_mean_size": 3.8, "mean_absolute_difference_in_changes_between_members_as_percent_of_their_mean_size": 8.5}, "ωB97M-V in C-PCM against ωB97M-V": {"on_each_member's_sign": {"agree": 3, "disagree": 0}, "on_each_pair's_order": {"agree": 3, "disagree": 0}, "mean_difference": 3.13, "mean_absolute_difference_as_percent_of_the_mean_size": 4.6, "mean_absolute_difference_in_changes_between_members_as_percent_of_their_mean_size": 26.4}}}]}